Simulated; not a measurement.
{"formula": "Y8IrCu2", "space_group": "C2/m", "property": "Bader charges", "method": {"name": "r²SCAN, with Bader's analysis of the density", "program": "our DFT code", "known_error": "In our tests on over 100 crystals, our DFT code's and VASP's mean charges of an element differed by 0.01 e in the median, and by about 0.3 e at most, in perchlorates, where our DFT code's match a calculation with all the electrons."}, "notes": ["Sites are numbered by element in the order of the structure's list, and are given only where an element's atoms differ by 0.05 e or more.", "A Bader charge is not an oxidation state: in a salt it's usually smaller, and in an alloy it also counts how the atoms share the space.", "Our own script averages the atoms' charges, and gives any maximum of the density on a bond between two like atoms of a non-metal or metalloid to those atoms.", "Electrons between the atoms, as in an electride, count as an atom's unless the density has a maximum there.", "The values leave out spin–orbit coupling."], "caution": "The crystal's structure or ground state is in some doubt; see the notes after the results.", "values": {"mean_charges_e": {"Y": 1.12, "Ir": -3.66, "Cu": -2.63}, "charges_of_unlike_sites_e": {"Y1": 0.85, "Y2": 1.3, "Y3": 1.08, "Y4": 1.22}, "mean_basin_volumes_Å3": {"Y": 21.1, "Ir": 45.0, "Cu": 35.4}}, "structure": {"cell": {"a": 17.379, "b": 5.116, "c": 6.68, "beta": 106.75}, "sites": [["Y", "4i", 0.0892, 0, 0.4373], ["Y", "4i", 0.1674, 0, 0.9771], ["Y", "4i", 0.3008, 0, 0.6718], ["Y", "4i", 0.4655, 0, 0.2036], ["Ir", "2a", 0, 0, 0], ["Cu", "4i", 0.3148, 0, 0.2749]], "relaxed_in": "r²SCAN", "starting_structure": "a guess, made by putting other elements into a known structure and scaling its cell"}, "ground_state": {"method": "r²SCAN", "program": "our DFT code", "energy_above_hull_meV_per_atom": 35, "magnetic_order": "ferromagnetic", "kind_of_order_is_decided_in_this_method": false}, "notes_on_the_results": {"notes": ["The remaining notes are on the crystal's structure and ground state.", "The magnetic order is undecided, since a rougher run with opposed spins, which are slight within the atomic spheres, ended near or below parallel spins and wasn't followed up. DFT often gives a metal weak moments that the real one lacks, so this one's may not be real."]}, "run_times": {"this_property": ["Our DFT code, r²SCAN single point with Bader charges (11 atoms, 320 k-points, spin-polarised): 64 s on 16 vCPUs (AMD EPYC)."]}}